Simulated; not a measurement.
{"material": "I4/mmm Ba₂SnO₄(001) on F-43m BAs(100)", "family": "junctions of semiconductors and insulators", "design": {"substrate": "BAs", "film": "Ba2SnO4", "fit": 1}, "method": "One abrupt interface between two stoichiometric slabs in vacuum, at 0 K, with the film strained to the substrate. Indices are on the axes of each space group's standard setting. Each crystal was relaxed beforehand in r²SCAN+rVV10 in VASP. The learned potential PET-MAD ranked its faces and endings, and with D3 chose the arrangement, and but for magnetic metals and some other magnets set the film's thinning and inner displacements and each slab's far face, which DFT holds as they are. r²SCAN+rVV10 in our DFT code (PAW, 480 eV, dipole correction) relaxed up to 6 Å on each side of the interface, and the same atoms of each slab alone, for up to three pairs of endings. The values are those of the pair with the highest work of separation less the cost of its two cuts, which is the potential's less what the bare slabs gain in DFT. Band edges are those of the unstrained bulk crystals in HSE06, plus any spin–orbit shift from r²SCAN in VASP, lined up by the atoms' potentials in each slab's middle, and followed to the interface along any field there.", "check_against_measurements": {"summary": "The valence offsets were compared with published measurements on 103 pairs, whatever face was measured, and the conduction offsets on 40, many of them derived from measured gaps. They were 0.91 and 0.93 eV off (root mean square). Half of the valence offsets were within 0.38 eV, but 19 missed by over 1 eV, and the worst by 3.9 eV. Sorted afterwards, those with a face that is said to be made neutral by a partly filled plane, or with a warning of a field, did no better than predicting no change, and those with a gap of over 6 eV were about 1.2 eV off. The work and the dipole are unchecked. About a fifth of the library was added after this comparison: most of its magnets, ordered alloys and semimetals, every crystal of over 24 atoms, and those with Pr, Nd or a noble gas.", "properties": {"valence offset": {"bar": "missed, with a mean error in a change of 0.92 eV, against a bar of 0.35 and 1.76 for predicting no change", "least_change_taken_as_resolved": "0.95 eV"}, "conduction offset": {"bar": "missed, with a mean error in a change of 0.70 eV, against a bar of 0.35 and 1.42 for predicting no change", "least_change_taken_as_resolved": "0.95 eV"}}}, "known_limit": "Our DFT code often warns that a k-mesh, which is shifted off Γ, lacks the crystal's symmetry. For 107 bulk crystals with that warning, the HSE06 gaps were within 0.1 eV of VASP's. Its effect on the slabs is untested.", "warnings": ["Nothing tests how far the two crystals would react in time, or whether this interface could be grown. Other faces, endings or oxygen contents can give very different values."], "caution": "Some of these results are doubtful; see the notes after them.", "substrate": {"formula": "BAs", "space_group": "F-43m", "lattice_lengths_A": [4.78, 4.78, 4.78], "face": "(100)", "cells_in_the_ending": 4, "outer_planes_before_relaxing": "B₂, As₄ at 1.2 Å, B₄ at 2.4 Å", "on_the_relaxed_bare_face": "each element's outermost atom lies at a depth of 0.0 Å for B and 0.6 Å for As", "hse06_gap_eV": 1.75, "r2scan_rvv10_gap_without_spin_orbit_coupling_eV": 1.34, "spin_orbit_coupling_included": true, "bare_ionisation_energy_eV": 5.22, "bare_electron_affinity_eV": 3.46}, "film": {"formula": "Ba2SnO4", "space_group": "I4/mmm", "lattice_lengths_A": [4.144, 4.144, 13.277], "face": "(001)", "cells_in_the_ending": 1, "outer_planes_before_relaxing": "BaO, SnO₂ at 2.1 Å", "on_the_relaxed_bare_face": "each element's outermost atom lies at a depth of 0.0 Å for O, 0.2 Å for Ba and 2.0 Å for Sn", "note": "The lattice lengths are the unstrained crystal's, and the bare levels the strained film's.", "hse06_gap_eV": 4.42, "r2scan_rvv10_gap_without_spin_orbit_coupling_eV": 3.47, "spin_orbit_coupling_included": true, "bare_ionisation_energy_eV": 5.03, "bare_electron_affinity_eV": 0.61}, "fit": "5 cells of Ba₂SnO₄(001) on 8 of BAs(100), with [120] along [001], in 91.4 Å² and 265 atoms; the film is strained by +3.2% and +3.2% in the plane and −1.9% along its normal", "values": {"valence_offset_eV": -3.8, "conduction_offset_eV": -1.14, "work_of_separation_J_per_m2": 1.2, "shortest_distance_across_A": 1.32, "interface_dipole_eV": -3.99, "alignment": "staggered (type II), with the lower conduction edge in Ba₂SnO₄ and the higher valence edge in BAs"}, "standard_errors": {}, "definitions": {"valence_offset_eV": "The film's valence edge less the substrate's.", "conduction_offset_eV": "The film's conduction edge less the substrate's.", "work_of_separation_J_per_m2": "The energy to part the interface into two relaxed slabs, with the film still strained.", "shortest_distance_across_A": "The shortest distance between an atom of the substrate and one of the film.", "interface_dipole_eV": "How far joining raises the film's levels against the substrate's, from where a common vacuum level puts them."}, "search": ["the learned potential PET-MAD, with D3's dispersion, relaxed 32 placings of 2 pairs of endings, and has a work of separation of 1.40 J/m² for this one", "BAs(100) is made neutral by a partly filled outer plane, and ends, before relaxing and in 4 cells of its face, in B₂, As₄ at 1.2 Å, B₄ at 2.4 Å", "Ba₂SnO₄ ends, before relaxing and in one cell of its face, in BaO, SnO₂ at 2.1 Å"], "other_endings": ["in the same DFT with BAs ending in As₂, B₄ at 1.2 Å, As₄ at 2.4 Å, which ranks 0.18 J/m² behind: valence offset −2.06 eV, conduction offset +0.61 eV, dipole −2.48 eV and work of separation 0.61 J/m², with a bare ionisation energy of 5.45 eV for BAs and O–As nearest across (its joined cell's furthest atom, of O, moved 1.86 Å; less sure, for next to no gap in the joined cell, states deep in a bare slab's gap, a rearranged joined cell and the start of a reaction or of mixing)"], "bonding": "shortest distance across 1.32 Å (O–B, the film's atom first); contacts within 1.17 times their covalent radii and 0.7 Å of both atoms' shortest: O–B 2.2 per nm² at 1.32 Å, Ba–B 2.2 per nm² at 3.06–3.07 Å, Ba–As 8.8 per nm² at 3.16–3.66 Å", "structure": {"cell_A": [[6.761, 6.761, 0.0], [-6.761, 6.761, 0.0], [0.0, 0.0, 56.0]], "symbols": "B B As As As As B B B B As As As As B B B B As As As As B B B B As As As As B B B B As As As As B B B B As As As As B B B B As As As As B B B B As As As As B B B B As As As As B B B B As As As As B B B B As As As As B B B B As As As As B B B B As As As As B B B B As As As As B B B B As As As As B B B B As As As As B B B B As As As As B B B B As As As As B B B B As As As As B B B B As As As As B B O Ba Sn O O Ba O O Ba Sn O O Ba O O Ba Sn O O Ba O O Ba Sn O O Ba O O Ba Sn O O Ba O O Ba Sn O O Ba O O Ba Sn O O Ba O O Ba Sn O O Ba O O Ba Sn O O Ba O O Ba Sn O O Ba O O Ba Sn O O Ba O O Ba Sn O O Ba O O Ba Sn O O Ba O O Ba Sn O O Ba O O Ba Sn O O Ba O", "substrate_atoms": 160, "positions_from_the_learned_potential_A": [[3.37, 3.38, 6.67], [-3.38, 6.76, 6.89], [-3.38, 8.5, 7.75], [3.38, 5.02, 7.75], [0.0, 8.82, 7.56], [0.0, 11.46, 7.57], [-1.57, 11.77, 8.9], [-1.57, 8.51, 8.9], [1.58, 5.01, 8.9], [1.58, 1.75, 8.9], [-1.71, 10.14, 10.14], [-1.65, 6.76, 10.03], [1.71, 3.38, 10.14], [-5.11, 6.76, 10.03], [-6.76, 6.76, 11.27], [0.0, 3.38, 11.3], [-3.38, 6.76, 11.22], [-3.38, 10.14, 11.32], [0.0, 5.07, 12.47], [0.0, 1.69, 12.47], [3.38, 5.07, 12.47], [-3.38, 8.45, 12.47], [1.69, 1.69, 13.66], [1.69, 5.07, 13.66], [-1.69, 8.45, 13.66], [5.07, 5.07, 13.66], [-5.07, 6.76, 14.86], [1.69, 3.38, 14.86], [-1.69, 6.76, 14.86], [-1.69, 10.14, 14.86], [3.38, 3.38, 16.05], [-3.38, 6.76, 16.05], [0.0, 3.38, 16.05], [0.0, 0.0, 16.05], [-3.38, 8.45, 17.25], [3.38, 5.07, 17.25], [0.0, 1.69, 17.25], [0.0, 5.07, 17.25], [5.07, 5.07, 18.44], [-1.69, 8.45, 18.44], [1.69, 5.07, 18.44], [1.69, 1.69, 18.44], [-1.69, 10.14, 19.64], [-1.69, 6.76, 19.64], [1.69, 3.38, 19.64], [-5.07, 6.76, 19.64], [0.0, 0.0, 20.83], [0.0, 3.38, 20.83], [-3.38, 6.76, 20.83], [3.38, 3.38, 20.83], [0.0, 5.07, 22.03], [-0.0, 1.69, 22.03], [3.38, 5.07, 22.03], [-3.38, 8.45, 22.03], [1.69, 1.69, 23.22], [1.69, 5.07, 23.22], [-1.69, 8.45, 23.22], [5.07, 5.07, 23.22], [-5.07, 6.76, 24.42], [1.69, 3.38, 24.42], [-1.69, 6.76, 24.42], [-1.69, 10.14, 24.42], [-3.38, 10.14, 25.61], [-3.38, 6.76, 25.61], [-0.01, 3.39, 25.63], [-0.0, 13.51, 25.62], [-3.4, 8.45, 26.8], [3.41, 5.07, 26.8], [-0.01, 1.7, 26.81], [0.03, 5.09, 26.83], [-1.65, 11.78, 28.01], [-1.74, 8.43, 28.02], [1.75, 5.1, 28.03], [1.69, 1.71, 28.03], [-1.53, 10.1, 29.23], [-1.72, 6.75, 29.22], [1.73, 3.41, 29.23], [-5.2, 6.76, 29.21], [3.62, 7.63, 29.52], [3.53, 3.53, 30.38], [3.37, 10.14, 6.67], [3.38, 6.76, 6.89], [3.38, 8.5, 7.75], [-3.38, 5.02, 7.75], [0.0, 2.06, 7.56], [0.0, 4.7, 7.57], [-1.57, 5.01, 8.9], [-1.57, 1.75, 8.9], [1.58, 11.77, 8.9], [1.58, 8.51, 8.9], [-1.71, 3.38, 10.14], [5.11, 6.76, 10.03], [1.71, 10.14, 10.14], [1.65, 6.76, 10.03], [0.0, 6.76, 11.27], [0.0, 10.14, 11.3], [3.38, 6.76, 11.22], [-3.38, 3.38, 11.32], [0.0, 11.83, 12.47], [0.0, 8.45, 12.47], [-3.38, 5.07, 12.47], [3.38, 8.45, 12.47], [1.69, 8.45, 13.66], [1.69, 11.83, 13.66], [5.07, 8.45, 13.66], [-1.69, 5.07, 13.66], [1.69, 6.76, 14.86], [1.69, 10.14, 14.86], [5.07, 6.76, 14.86], [-1.69, 3.38, 14.86], [-3.38, 3.38, 16.05], [3.38, 6.76, 16.05], [0.0, 10.14, 16.05], [0.0, 6.76, 16.05], [3.38, 8.45, 17.25], [-3.38, 5.07, 17.25], [0.0, 8.45, 17.25], [0.0, 11.83, 17.25], [-1.69, 5.07, 18.44], [5.07, 8.45, 18.44], [1.69, 11.83, 18.44], [1.69, 8.45, 18.44], [-1.69, 3.38, 19.64], [5.07, 6.76, 19.64], [1.69, 10.14, 19.64], [1.69, 6.76, 19.64], [0.0, 6.76, 20.83], [0.0, 10.14, 20.83], [3.38, 6.76, 20.83], [3.38, 10.14, 20.83], [0.0, 11.83, 22.03], [0.0, 8.45, 22.03], [-3.38, 5.07, 22.03], [3.38, 8.45, 22.03], [1.69, 8.45, 23.22], [1.69, 11.83, 23.22], [5.07, 8.45, 23.22], [-1.69, 5.07, 23.22], [1.69, 6.76, 24.42], [1.69, 10.14, 24.42], [5.07, 6.76, 24.42], [-1.69, 3.38, 24.42], [-3.38, 3.4, 25.59], [3.39, 6.75, 25.6], [-0.01, 10.13, 25.6], [-0.0, 6.76, 25.61], [3.32, 8.45, 26.73], [-3.35, 5.07, 26.81], [-0.07, 8.44, 26.78], [0.03, 11.81, 26.8], [-1.67, 5.08, 28.02], [4.98, 8.44, 28.05], [-5.03, 5.06, 28.01], [1.61, 8.47, 27.93], [-1.4, 3.43, 29.24], [5.32, 6.66, 29.25], [1.77, 10.11, 29.2], [1.75, 6.84, 29.19], [-3.49, 6.56, 30.38], [3.63, 9.28, 29.5], [1.41, 9.06, 49.33], [2.76, 6.36, 49.2], [1.41, 9.06, 47.32], [0.73, 7.03, 47.32], [3.44, 8.38, 47.32], [2.76, 6.35, 45.44], [1.41, 9.06, 45.28], [2.76, 6.35, 42.86], [1.41, 9.06, 42.71], [2.76, 6.35, 40.82], [3.44, 8.38, 40.82], [0.73, 7.03, 40.82], [-2.65, 10.41, 38.93], [2.76, 6.35, 38.78], [1.27, 9.26, 36.32], [2.77, 6.3, 36.22], [1.42, 9.07, 34.33], [0.76, 7.04, 34.43], [3.44, 8.38, 34.54], [2.74, 6.45, 32.36], [3.54, 3.77, 31.66], [5.46, 7.71, 49.33], [0.06, 11.76, 49.2], [5.47, 7.71, 47.32], [4.79, 5.68, 47.32], [-6.03, 7.03, 47.32], [0.05, 11.76, 45.44], [5.47, 7.71, 45.28], [0.06, 11.76, 42.86], [5.47, 7.71, 42.71], [0.06, 11.76, 40.82], [-6.03, 7.03, 40.82], [4.79, 5.68, 40.82], [1.41, 9.06, 38.93], [0.06, 11.76, 38.78], [5.61, 7.5, 36.3], [0.05, 11.76, 36.18], [5.46, 7.68, 34.31], [4.76, 5.56, 34.12], [-5.93, 6.99, 34.02], [0.12, 11.68, 32.16], [1.51, 8.98, 32.37], [0.06, 5.0, 49.33], [1.41, 2.3, 49.2], [0.06, 5.0, 47.32], [-0.62, 2.98, 47.32], [2.08, 4.32, 47.32], [1.4, 2.3, 45.44], [0.06, 5.01, 45.28], [1.41, 2.3, 42.86], [0.06, 5.0, 42.71], [1.41, 2.3, 40.82], [2.09, 4.32, 40.82], [-0.62, 2.97, 40.82], [-4.0, 6.35, 38.93], [1.41, 2.3, 38.78], [0.06, 5.01, 36.37], [1.38, 2.28, 36.22], [0.06, 5.0, 34.37], [-0.63, 2.97, 34.43], [2.14, 4.27, 34.32], [1.06, 2.45, 32.26], [-3.5, 6.26, 31.65], [-2.65, 10.41, 49.33], [-1.29, 7.71, 49.2], [-2.65, 10.41, 47.32], [-3.33, 8.38, 47.32], [-0.62, 9.73, 47.32], [-1.3, 7.7, 45.44], [-2.65, 10.42, 45.28], [-1.29, 7.7, 42.86], [-2.65, 10.41, 42.71], [-1.3, 7.7, 40.82], [-0.62, 9.73, 40.82], [-3.32, 8.38, 40.82], [0.06, 5.0, 38.93], [-1.29, 7.7, 38.78], [-2.6, 10.3, 36.35], [-1.28, 7.73, 36.22], [-2.67, 10.36, 34.34], [-3.32, 8.38, 34.0], [-0.71, 9.76, 34.03], [-0.95, 7.56, 32.26], [0.06, 5.01, 32.4], [-4.0, 6.36, 49.33], [-2.65, 3.65, 49.2], [-4.0, 6.36, 47.32], [2.08, 11.09, 47.32], [-1.97, 5.68, 47.32], [-2.65, 3.65, 45.44], [-4.0, 6.36, 45.28], [-2.65, 3.65, 42.86], [-4.0, 6.35, 42.71], [-2.65, 3.65, 40.82], [-1.97, 5.68, 40.82], [2.08, 11.08, 40.82], [5.47, 7.71, 38.93], [-2.65, 3.65, 38.78], [-4.04, 6.49, 36.35], [-2.65, 3.69, 36.22], [-3.98, 6.41, 34.35], [2.12, 11.2, 34.15], [-2.02, 5.74, 34.31], [-2.65, 3.54, 32.39], [5.35, 7.84, 32.36]], "relaxed_positions_A": [[3.37, 3.38, 6.67], [-3.38, 6.76, 6.89], [-3.38, 8.5, 7.75], [3.38, 5.02, 7.75], [0.0, 8.82, 7.56], [0.0, 11.46, 7.57], [-1.57, 11.77, 8.9], [-1.57, 8.51, 8.9], [1.58, 5.01, 8.9], [1.58, 1.75, 8.9], [-1.71, 10.14, 10.14], [-1.65, 6.76, 10.03], [1.71, 3.38, 10.14], [-5.11, 6.76, 10.03], [-6.76, 6.76, 11.27], [0.0, 3.38, 11.3], [-3.38, 6.76, 11.22], [-3.38, 10.14, 11.32], [0.0, 5.07, 12.47], [0.0, 1.69, 12.47], [3.38, 5.07, 12.47], [-3.38, 8.45, 12.47], [1.69, 1.69, 13.66], [1.69, 5.07, 13.66], [-1.69, 8.45, 13.66], [5.07, 5.07, 13.66], [-5.07, 6.76, 14.86], [1.69, 3.38, 14.86], [-1.69, 6.76, 14.86], [-1.69, 10.14, 14.86], [3.38, 3.38, 16.05], [-3.38, 6.76, 16.05], [0.0, 3.38, 16.05], [0.0, 0.0, 16.05], [-3.38, 8.45, 17.25], [3.38, 5.07, 17.25], [0.0, 1.69, 17.25], [0.0, 5.07, 17.25], [5.07, 5.07, 18.44], [-1.69, 8.45, 18.44], [1.69, 5.07, 18.44], [1.69, 1.69, 18.44], [-1.69, 10.14, 19.64], [-1.69, 6.76, 19.64], [1.69, 3.38, 19.64], [-5.07, 6.76, 19.64], [0.0, 0.0, 20.83], [0.0, 3.38, 20.83], [-3.38, 6.76, 20.83], [3.38, 3.38, 20.83], [0.0, 5.07, 22.03], [0.0, 1.69, 22.03], [3.38, 5.07, 22.03], [-3.38, 8.45, 22.03], [1.69, 1.69, 23.22], [1.69, 5.07, 23.22], [-1.69, 8.45, 23.22], [5.07, 5.07, 23.22], [-5.07, 6.76, 24.42], [1.69, 3.38, 24.42], [-1.69, 6.76, 24.42], [-1.69, 10.14, 24.42], [-3.38, 10.14, 25.63], [-3.38, 6.76, 25.62], [0.0, 3.38, 25.62], [0.01, 13.52, 25.62], [-3.38, 8.45, 26.82], [3.39, 5.07, 26.82], [0.04, 1.69, 26.8], [0.01, 5.07, 26.83], [-1.7, 11.81, 28.03], [-1.72, 8.43, 28.05], [1.71, 5.09, 28.03], [1.72, 1.7, 28.05], [-1.54, 10.12, 29.27], [-1.66, 6.73, 29.24], [1.68, 3.41, 29.24], [-5.2, 6.78, 29.28], [3.37, 7.6, 29.55], [3.49, 3.54, 30.39], [3.37, 10.14, 6.67], [3.38, 6.76, 6.89], [3.38, 8.5, 7.75], [-3.38, 5.02, 7.75], [0.0, 2.06, 7.56], [0.0, 4.7, 7.57], [-1.57, 5.01, 8.9], [-1.57, 1.75, 8.9], [1.58, 11.77, 8.9], [1.58, 8.51, 8.9], [-1.71, 3.38, 10.14], [5.11, 6.76, 10.03], [1.71, 10.14, 10.14], [1.65, 6.76, 10.03], [0.0, 6.76, 11.27], [0.0, 10.14, 11.3], [3.38, 6.76, 11.22], [-3.38, 3.38, 11.32], [0.0, 11.83, 12.47], [0.0, 8.45, 12.47], [-3.38, 5.07, 12.47], [3.38, 8.45, 12.47], [1.69, 8.45, 13.66], [1.69, 11.83, 13.66], [5.07, 8.45, 13.66], [-1.69, 5.07, 13.66], [1.69, 6.76, 14.86], [1.69, 10.14, 14.86], [5.07, 6.76, 14.86], [-1.69, 3.38, 14.86], [-3.38, 3.38, 16.05], [3.38, 6.76, 16.05], [0.0, 10.14, 16.05], [0.0, 6.76, 16.05], [3.38, 8.45, 17.25], [-3.38, 5.07, 17.25], [0.0, 8.45, 17.25], [0.0, 11.83, 17.25], [-1.69, 5.07, 18.44], [5.07, 8.45, 18.44], [1.69, 11.83, 18.44], [1.69, 8.45, 18.44], [-1.69, 3.38, 19.64], [5.07, 6.76, 19.64], [1.69, 10.14, 19.64], [1.69, 6.76, 19.64], [0.0, 6.76, 20.83], [0.0, 10.14, 20.83], [3.38, 6.76, 20.83], [3.38, 10.14, 20.83], [0.0, 11.83, 22.03], [0.0, 8.45, 22.03], [-3.38, 5.07, 22.03], [3.38, 8.45, 22.03], [1.69, 8.45, 23.22], [1.69, 11.83, 23.22], [5.07, 8.45, 23.22], [-1.69, 5.07, 23.22], [1.69, 6.76, 24.42], [1.69, 10.14, 24.42], [5.07, 6.76, 24.42], [-1.69, 3.38, 24.42], [-3.38, 3.39, 25.6], [3.38, 6.75, 25.6], [-0.01, 10.14, 25.62], [-0.01, 6.76, 25.62], [3.38, 8.45, 26.75], [-3.38, 5.07, 26.82], [-0.04, 8.45, 26.8], [0.0, 11.83, 26.83], [-1.7, 5.05, 28.03], [5.09, 8.43, 27.97], [-5.05, 5.08, 28.03], [1.66, 8.47, 27.96], [-1.54, 3.34, 29.22], [5.15, 6.74, 29.24], [1.63, 10.15, 29.24], [1.56, 6.8, 29.22], [-3.47, 6.57, 30.39], [3.41, 9.3, 29.55], [1.38, 9.09, 49.29], [2.73, 6.38, 49.16], [1.38, 9.09, 47.28], [0.7, 7.06, 47.28], [3.41, 8.41, 47.28], [2.73, 6.38, 45.4], [1.38, 9.09, 45.24], [2.73, 6.38, 42.82], [1.38, 9.09, 42.67], [2.73, 6.38, 40.78], [3.41, 8.41, 40.78], [0.7, 7.06, 40.78], [-2.68, 10.44, 38.89], [2.73, 6.38, 38.74], [1.22, 9.29, 36.3], [2.74, 6.32, 36.15], [1.39, 9.1, 34.31], [0.72, 7.06, 34.43], [3.41, 8.41, 34.56], [2.73, 6.47, 32.34], [3.49, 3.78, 31.69], [5.43, 7.73, 49.29], [0.03, 11.79, 49.16], [5.44, 7.73, 47.28], [4.76, 5.71, 47.28], [-6.06, 7.06, 47.28], [0.02, 11.79, 45.4], [5.44, 7.74, 45.24], [0.03, 11.79, 42.82], [5.44, 7.73, 42.67], [0.03, 11.79, 40.78], [-6.06, 7.06, 40.78], [4.76, 5.7, 40.78], [1.38, 9.08, 38.89], [0.03, 11.79, 38.74], [5.59, 7.53, 36.3], [0.02, 11.79, 36.09], [5.42, 7.72, 34.31], [4.72, 5.6, 34.15], [-5.97, 7.03, 34.03], [0.01, 11.82, 32.05], [1.52, 8.97, 32.37], [0.03, 5.03, 49.29], [1.38, 2.33, 49.16], [0.03, 5.03, 47.28], [-0.65, 3.0, 47.28], [2.05, 4.35, 47.28], [1.37, 2.32, 45.4], [0.03, 5.03, 45.24], [1.38, 2.32, 42.82], [0.03, 5.03, 42.67], [1.38, 2.32, 40.78], [2.06, 4.35, 40.78], [-0.65, 3.0, 40.78], [-4.03, 6.38, 38.89], [1.38, 2.32, 38.74], [0.02, 5.03, 36.36], [1.37, 2.29, 36.14], [0.02, 5.03, 34.35], [-0.68, 3.0, 34.42], [2.1, 4.3, 34.33], [0.99, 2.47, 32.18], [-3.47, 6.29, 31.68], [-2.68, 10.44, 49.29], [-1.33, 7.73, 49.16], [-2.68, 10.44, 47.28], [-3.36, 8.41, 47.28], [-0.65, 9.76, 47.28], [-1.33, 7.73, 45.4], [-2.68, 10.44, 45.24], [-1.33, 7.73, 42.82], [-2.68, 10.44, 42.67], [-1.33, 7.73, 40.78], [-0.65, 9.76, 40.78], [-3.35, 8.41, 40.78], [0.03, 5.03, 38.89], [-1.33, 7.73, 38.74], [-2.63, 10.32, 36.32], [-1.32, 7.77, 36.14], [-2.71, 10.39, 34.29], [-3.36, 8.41, 34.03], [-0.74, 9.8, 34.02], [-0.94, 7.6, 32.18], [0.03, 5.03, 32.39], [-4.03, 6.38, 49.29], [-2.68, 3.68, 49.16], [-4.03, 6.38, 47.28], [2.05, 11.12, 47.28], [-2.0, 5.7, 47.28], [-2.68, 3.68, 45.4], [-4.03, 6.39, 45.24], [-2.68, 3.68, 42.82], [-4.03, 6.38, 42.67], [-2.68, 3.68, 40.78], [-2.0, 5.7, 40.78], [2.05, 11.11, 40.78], [5.43, 7.73, 38.89], [-2.68, 3.68, 38.74], [-4.07, 6.5, 36.32], [-2.69, 3.75, 36.15], [-4.0, 6.44, 34.29], [2.09, 11.22, 34.15], [-2.05, 5.76, 34.31], [-2.7, 3.59, 32.34], [5.3, 7.84, 32.37]], "largest_force_eV_per_A": 0.143}, "notes_on_the_results": {"warnings": ["The slab of BAs carries a field, by which its levels are put 0.24 eV higher at the interface than in its middle. The values are less sure for that.", "Alone, the slab of BAs has states deep in its gap, as a face that isn't fully reconstructed does. Its bare levels, the dipole and the work may therefore be far from a real surface's, and so may the line-up where the crystals hardly bond.", "The joined cell has next to no gap in r²SCAN, so the offsets depend on how the states there are filled.", "The crystals have begun to react or mix, and the values include that. These atoms have lost at least half of their shortest bonds to their own crystal, and are bonded to the other: 2 O of Ba₂SnO₄ (from Sn to B)."]}, "run_times": ["structure search with the learned potential PET-MAD and D3 (265 atoms): 791 s on 16 vCPUs (Intel Xeon).", "r²SCAN+rVV10 potentials and edges of a bulk crystal in our DFT code, 2 runs (2 to 7 atoms): 4 to 5 s each on 16 vCPUs (AMD EPYC).", "HSE06 band edges of a bulk crystal in our DFT code, 2 runs (2 to 7 atoms): 8 s each on 16 vCPUs (Intel Xeon).", "r²SCAN+rVV10 relaxation of a slab in our DFT code (265 atoms): 4,859 s on 16 vCPUs (Intel Xeon).", "r²SCAN+rVV10 relaxation of a slab in our DFT code, 5 runs (105 to 265 atoms): 135 to 3,055 s each on 16 vCPUs (Intel Xeon).", "r²SCAN+rVV10 single point of a slab in our DFT code, 5 runs (105 to 265 atoms): 43 to 827 s each on 16 vCPUs (Intel Xeon)."]}